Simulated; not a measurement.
{"material": "R3m BaTiO₃(11-20) on F-43m AlAs(110)", "family": "junctions of semiconductors and insulators", "design": {"substrate": "AlAs", "film": "BaTiO3 R3m", "fit": 1}, "method": "One abrupt interface between two stoichiometric slabs in vacuum, at 0 K, with the film strained to the substrate. Indices are on the axes of each space group's standard setting. Each crystal was relaxed beforehand in r²SCAN+rVV10 in VASP. The learned potential PET-MAD ranked its faces and endings, and with D3 chose the arrangement, and but for magnetic metals and some other magnets set the film's thinning and inner displacements and each slab's far face, which DFT holds as they are. r²SCAN+rVV10 in our DFT code (PAW, 480 eV, dipole correction) relaxed up to 6 Å on each side of the interface, and the same atoms of each slab alone, for up to three pairs of endings. The values are those of the pair with the highest work of separation less the cost of its two cuts, which is the potential's less what the bare slabs gain in DFT. Band edges are those of the unstrained bulk crystals in HSE06, plus any spin–orbit shift from r²SCAN in VASP, lined up by the atoms' potentials in each slab's middle, and followed to the interface along any field there.", "check_against_measurements": {"summary": "The valence offsets were compared with published measurements on 103 pairs, whatever face was measured, and the conduction offsets on 40, many of them derived from measured gaps. They were 0.91 and 0.93 eV off (root mean square). Half of the valence offsets were within 0.38 eV, but 19 missed by over 1 eV, and the worst by 3.9 eV. Sorted afterwards, those with a face that is said to be made neutral by a partly filled plane, or with a warning of a field, did no better than predicting no change, and those with a gap of over 6 eV were about 1.2 eV off. The work and the dipole are unchecked. About a fifth of the library was added after this comparison: most of its magnets, ordered alloys and semimetals, every crystal of over 24 atoms, and those with Pr, Nd or a noble gas.", "properties": {"valence offset": {"bar": "missed, with a mean error in a change of 0.92 eV, against a bar of 0.35 and 1.76 for predicting no change", "least_change_taken_as_resolved": "0.95 eV"}, "conduction offset": {"bar": "missed, with a mean error in a change of 0.70 eV, against a bar of 0.35 and 1.42 for predicting no change", "least_change_taken_as_resolved": "0.95 eV"}}}, "known_limit": "Our DFT code often warns that a k-mesh, which is shifted off Γ, lacks the crystal's symmetry. For 107 bulk crystals with that warning, the HSE06 gaps were within 0.1 eV of VASP's. Its effect on the slabs is untested.", "warnings": ["Nothing tests how far the two crystals would react in time, or whether this interface could be grown. Other faces, endings or oxygen contents can give very different values."], "caution": "Some of these results are doubtful; see the notes after them.", "substrate": {"formula": "AlAs", "space_group": "F-43m", "lattice_lengths_A": [5.667, 5.667, 5.667], "face": "(110)", "cells_in_the_ending": 1, "outer_planes_before_relaxing": "AlAs, AlAs at 2.0 Å", "on_the_relaxed_bare_face": "each element's outermost atom lies at a depth of 0.0 Å for As and 0.7 Å for Al", "hse06_gap_eV": 1.98, "r2scan_rvv10_gap_without_spin_orbit_coupling_eV": 1.76, "spin_orbit_coupling_included": true, "bare_ionisation_energy_eV": 5.74, "bare_electron_affinity_eV": 3.77}, "film": {"formula": "BaTiO3", "space_group": "R3m", "lattice_lengths_A": [5.654, 5.654, 6.944], "face": "(11-20)", "cells_in_the_ending": 1, "outer_planes_before_relaxing": "O, BaTiO at 1.4 Å, O₂ at 2.8 Å (the cut goes through a plane of O₂, and leaves it partly filled, with O)", "on_the_relaxed_bare_face": "each element's outermost atom lies at a depth of 0.0 Å for O, 1.0 Å for Ba and 1.2 Å for Ti", "note": "The lattice lengths are the unstrained crystal's, and the bare levels the strained film's.", "hse06_gap_eV": 3.67, "r2scan_rvv10_gap_without_spin_orbit_coupling_eV": 2.6, "spin_orbit_coupling_included": true, "bare_ionisation_energy_eV": 7.04, "bare_electron_affinity_eV": 3.37}, "fit": "1 cell of BaTiO₃(11-20) on 1 of AlAs(110), with [1-10-1] along [1-10], in 22.7 Å² and 53 atoms; the film is strained by +0.2% and −0.1% in the plane and +0.5% along its normal", "values": {"valence_offset_eV": -3.56, "conduction_offset_eV": -1.88, "work_of_separation_J_per_m2": 1.62, "shortest_distance_across_A": 1.82, "interface_dipole_eV": -2.27, "alignment": "staggered (type II), with the lower conduction edge in BaTiO₃ and the higher valence edge in AlAs"}, "standard_errors": {"valence_offset_eV": 0.2, "conduction_offset_eV": 0.2, "interface_dipole_eV": 0.2}, "definitions": {"valence_offset_eV": "The film's valence edge less the substrate's.", "conduction_offset_eV": "The film's conduction edge less the substrate's.", "work_of_separation_J_per_m2": "The energy to part the interface into two relaxed slabs, with the film still strained.", "shortest_distance_across_A": "The shortest distance between an atom of the substrate and one of the film.", "interface_dipole_eV": "How far joining raises the film's levels against the substrate's, from where a common vacuum level puts them.", "standard_errors": "Rough allowances for tied endings, a field in a slab, charge in r²SCAN's bands or a semimetal's gap on the k-mesh. They aren't statistical, and leave out the method's own error."}, "search": ["the learned potential PET-MAD, with D3's dispersion, relaxed 32 placings, and has a work of separation of 1.70 J/m² for this one", "AlAs ends, before relaxing and in one cell of its face, in AlAs, AlAs at 2.0 Å", "BaTiO₃ ends, before relaxing and in one cell of its face, in O, BaTiO at 1.4 Å, O₂ at 2.8 Å (the cut goes through a plane of O₂, and leaves it partly filled, with O)"], "other_endings": [], "bonding": "shortest distance across 1.82 Å (O–Al, the film's atom first); contacts within 1.17 times their covalent radii and 0.7 Å of both atoms' shortest: O–Al 4.4 per nm² at 1.82 Å, Ba–As 4.4 per nm² at 3.22 Å", "structure": {"cell_A": [[4.007, 0.0, 0.0], [0.0, 5.667, 0.0], [0.0, 0.0, 50.4]], "symbols": "Al As Al As Al As Al As Al As Al As Al As Al As Al As O Ba Ti O O O Ba Ti O O O Ba Ti O O O Ba Ti O O O Ba Ti O O O Ba Ti O O O Ba Ti O O", "substrate_atoms": 18, "positions_from_the_learned_potential_A": [[4.0, 5.24, 7.22], [2.0, 4.08, 6.55], [2.0, 2.85, 8.67], [4.01, 1.43, 8.78], [0.0, 5.65, 10.78], [2.0, 4.22, 10.74], [2.0, 2.83, 12.77], [0.0, 1.42, 12.77], [0.0, 0.0, 14.77], [2.0, 4.25, 14.77], [2.0, 2.83, 16.77], [0.0, 1.42, 16.77], [0.0, 0.0, 18.8], [2.0, 4.25, 18.75], [2.0, 2.85, 20.78], [0.0, 1.43, 20.77], [0.0, 5.58, 22.71], [2.0, 4.17, 22.78], [0.12, 1.05, 43.85], [2.15, 2.46, 42.82], [0.16, 5.51, 42.6], [2.11, 5.15, 42.68], [0.12, 0.96, 41.19], [0.11, 3.72, 41.34], [2.16, 5.3, 39.82], [0.21, 2.56, 39.88], [2.09, 2.42, 39.88], [0.12, 3.8, 38.47], [0.12, 0.96, 38.42], [2.16, 2.5, 37.02], [0.19, 5.41, 37.02], [2.1, 5.25, 37.02], [0.12, 0.96, 35.62], [0.12, 3.8, 35.58], [2.16, 5.33, 34.18], [0.19, 2.58, 34.18], [2.1, 2.42, 34.18], [0.12, 3.8, 32.78], [0.12, 0.96, 32.74], [2.16, 2.5, 31.34], [0.19, 5.41, 31.34], [2.1, 5.25, 31.34], [0.12, 1.0, 29.93], [0.12, 3.82, 29.82], [2.17, 5.29, 28.56], [0.22, 2.53, 28.48], [2.07, 2.41, 28.47], [0.08, 3.68, 26.95], [0.11, 0.95, 27.11], [2.15, 2.33, 25.46], [0.23, 5.34, 25.86], [2.06, 5.17, 25.85], [0.06, 0.73, 24.33]], "relaxed_positions_A": [[4.0, 5.24, 7.22], [2.0, 4.08, 6.55], [2.0, 2.85, 8.67], [4.01, 1.43, 8.78], [0.0, 5.65, 10.78], [2.0, 4.22, 10.74], [2.0, 2.83, 12.77], [0.0, 1.42, 12.77], [0.0, 0.0, 14.77], [2.0, 4.25, 14.77], [2.0, 2.83, 16.77], [0.0, 1.42, 16.77], [-0.0, 0.01, 18.79], [2.0, 4.26, 18.76], [1.99, 2.86, 20.78], [-0.01, 1.44, 20.79], [-0.0, 5.6, 22.72], [1.99, 4.19, 22.81], [0.13, 1.03, 43.84], [2.15, 2.44, 42.81], [0.17, 5.49, 42.59], [2.12, 5.13, 42.67], [0.13, 0.94, 41.18], [0.12, 3.7, 41.33], [2.17, 5.28, 39.81], [0.22, 2.54, 39.87], [2.09, 2.4, 39.87], [0.12, 3.78, 38.45], [0.12, 0.94, 38.41], [2.16, 2.48, 37.01], [0.2, 5.39, 37.01], [2.11, 5.23, 37.01], [0.12, 0.94, 35.61], [0.12, 3.78, 35.57], [2.16, 5.31, 34.17], [0.2, 2.56, 34.17], [2.11, 2.4, 34.17], [0.12, 3.78, 32.77], [0.12, 0.94, 32.73], [2.16, 2.48, 31.33], [0.2, 5.39, 31.33], [2.11, 5.23, 31.33], [0.12, 0.98, 29.94], [0.12, 3.81, 29.84], [2.17, 5.28, 28.55], [0.23, 2.52, 28.47], [2.08, 2.41, 28.48], [0.09, 3.68, 26.97], [0.11, 0.95, 27.13], [2.17, 2.33, 25.44], [0.24, 5.34, 25.85], [2.07, 5.18, 25.87], [0.07, 0.76, 24.34]], "largest_force_eV_per_A": 0.031}, "notes_on_the_results": {"warnings": ["The slab of BaTiO₃ carries a field, by which its levels are put 0.13 eV lower at the interface than in its middle. The values are less sure for that.", "BaTiO₃'s bare levels, and so the dipole, are those of its partly filled plane, and may be far from a real surface's. So may the line-up, where the crystals hardly bond.", "In r²SCAN's narrower gaps the two crystals' bands overlap, so charge that passes between them may make the offsets too small."]}, "run_times": ["structure search with the learned potential PET-MAD and D3 (53 atoms): 118 s on 16 vCPUs (AMD EPYC).", "r²SCAN+rVV10 potentials and edges of a bulk crystal in our DFT code, 2 runs (2 to 5 atoms): 4 to 8 s each on 16 vCPUs (AMD EPYC, Intel Xeon).", "HSE06 band edges of a bulk crystal in our DFT code, 2 runs (2 to 5 atoms): 6 s each on 16 vCPUs (AMD EPYC).", "r²SCAN+rVV10 relaxation of a slab in our DFT code, 3 runs (18 to 53 atoms): 17 to 109 s each on 16 vCPUs (AMD EPYC).", "r²SCAN+rVV10 single point of a slab in our DFT code, 3 runs (18 to 53 atoms): 8 to 32 s each on 16 vCPUs (AMD EPYC, Intel Xeon)."]}